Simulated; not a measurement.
{"material": "Pnma Ca₂Sn(100) on Fm-3m PbSe(100)", "family": "junctions of semiconductors and insulators", "design": {"substrate": "PbSe", "film": "Ca2Sn", "fit": 1}, "method": "One abrupt interface between two stoichiometric slabs in vacuum, at 0 K, with the film strained to the substrate. Indices are on the axes of each space group's standard setting. Each crystal was relaxed beforehand in r²SCAN+rVV10 in VASP. The learned potential PET-MAD ranked its faces and endings, and with D3 chose the arrangement, and but for magnetic metals and some other magnets set the film's thinning and inner displacements and each slab's far face, which DFT holds as they are. r²SCAN+rVV10 in our DFT code (PAW, 480 eV, dipole correction) relaxed up to 6 Å on each side of the interface, and the same atoms of each slab alone, for up to three pairs of endings. The values are those of the pair with the highest work of separation less the cost of its two cuts, which is the potential's less what the bare slabs gain in DFT. Band edges are those of the unstrained bulk crystals in HSE06, plus any spin–orbit shift, lined up by the atoms' potentials in each slab's middle, and followed to the interface along any field there. The spin–orbit shifts of PbSe are HSE06's own, on that build. They're how far the whole zone's edges move, against the mean potential, when the coupling is turned on. The spin–orbit shifts of Ca₂Sn are from r²SCAN in VASP. For Ca₂Sn, VASP's first run ended with a residual of over 0.02 in its density, so the shifts are a second's, which left the kinetic energy's density unmixed.", "check_against_measurements": {"summary": "The valence offsets were compared with published measurements on 103 pairs, whatever face was measured, and the conduction offsets on 40, many of them derived from measured gaps. They were 0.91 and 0.93 eV off (root mean square). Half of the valence offsets were within 0.38 eV, but 19 missed by over 1 eV, and the worst by 3.9 eV. Sorted afterwards, those with a face that is said to be made neutral by a partly filled plane, or with a warning of a field, did no better than predicting no change, and those with a gap of over 6 eV were about 1.2 eV off. The work and the dipole are unchecked. About a fifth of the library was added after this comparison: most of its magnets, ordered alloys and semimetals, every crystal of over 24 atoms, and those with Pr, Nd or a noble gas.", "properties": {"valence offset": {"bar": "missed, with a mean error in a change of 0.92 eV, against a bar of 0.35 and 1.76 for predicting no change", "least_change_taken_as_resolved": "0.95 eV"}, "conduction offset": {"bar": "missed, with a mean error in a change of 0.70 eV, against a bar of 0.35 and 1.42 for predicting no change", "least_change_taken_as_resolved": "0.95 eV"}}}, "known_limit": "Our DFT code often warns that a k-mesh, which is shifted off Γ, lacks the crystal's symmetry. For 107 bulk crystals with that warning, the HSE06 gaps were within 0.1 eV of VASP's. Its effect on the slabs is untested.", "warnings": ["Nothing tests how far the two crystals would react in time, or whether this interface could be grown. Other faces, endings or oxygen contents can give very different values."], "caution": "Some of these results are doubtful; see the notes after them.", "substrate": {"formula": "PbSe", "space_group": "Fm-3m", "lattice_lengths_A": [6.145, 6.145, 6.145], "face": "(100)", "cells_in_the_ending": 1, "outer_planes_before_relaxing": "PbSe, PbSe at 3.1 Å", "on_the_relaxed_bare_face": "each element's outermost atom lies at a depth of 0.0 Å for Se and 0.1 Å for Pb", "hse06_gap_eV": 0.15, "r2scan_rvv10_gap_without_spin_orbit_coupling_eV": 0.57, "spin_orbit_coupling_included": true, "bare_ionisation_energy_eV": 4.53, "bare_electron_affinity_eV": 4.37}, "film": {"formula": "Ca2Sn", "space_group": "Pnma", "lattice_lengths_A": [7.907, 5.04, 9.531], "face": "(100)", "cells_in_the_ending": 1, "outer_planes_before_relaxing": "Ca, Ca at 1.1 Å, Sn₂ at 1.8 Å, Ca at 2.5 Å", "on_the_relaxed_bare_face": "each element's outermost atom lies at a depth of 0.0 Å for Ca and 1.2 Å for Sn", "note": "The lattice lengths are the unstrained crystal's, and the bare levels the strained film's.", "hse06_gap_eV": 0.38, "r2scan_rvv10_gap_without_spin_orbit_coupling_eV": 0.31, "spin_orbit_coupling_included": true, "bare_ionisation_energy_eV": 2.32, "bare_electron_affinity_eV": 1.94}, "fit": "2 cells of Ca₂Sn(100) on 5 of PbSe(100), with [010] along [01-3], in 94.4 Å² and 152 atoms; the film is strained by +1.9% and −3.6% in the plane and +1.1% along its normal", "values": {"valence_offset_eV": null, "conduction_offset_eV": null, "work_of_separation_J_per_m2": 0.95, "shortest_distance_across_A": 2.79, "interface_dipole_eV": null, "alignment": null}, "standard_errors": {"valence_offset_eV": null, "conduction_offset_eV": null, "interface_dipole_eV": null}, "definitions": {"valence_offset_eV": "The film's valence edge less the substrate's.", "conduction_offset_eV": "The film's conduction edge less the substrate's.", "work_of_separation_J_per_m2": "The energy to part the interface into two relaxed slabs, with the film still strained.", "shortest_distance_across_A": "The shortest distance between an atom of the substrate and one of the film.", "interface_dipole_eV": "How far joining raises the film's levels against the substrate's, from where a common vacuum level puts them.", "standard_errors": "Rough allowances for tied endings, a field in a slab, charge in r²SCAN's bands or a semimetal's gap on the k-mesh. They aren't statistical, and leave out the method's own error."}, "search": ["the learned potential PET-MAD, with D3's dispersion, relaxed 32 placings, and has a work of separation of 0.94 J/m² for this one", "PbSe ends, before relaxing and in one cell of its face, in PbSe, PbSe at 3.1 Å", "Ca₂Sn ends, before relaxing and in one cell of its face, in Ca, Ca at 1.1 Å, Sn₂ at 1.8 Å, Ca at 2.5 Å"], "other_endings": [], "bonding": "shortest distance across 2.79 Å (Ca–Se, the film's atom first); contacts within 1.17 times their covalent radii and 0.7 Å of both atoms' shortest: Ca–Se 5.3 per nm² at 2.79–3.05 Å, Ca–Pb 5.3 per nm² at 3.13–3.61 Å, Sn–Pb 2.1 per nm² at 3.14–3.24 Å", "structure": {"cell_A": [[4.345, 8.69, 0.0], [-8.69, 4.345, 0.0], [0.0, 0.0, 60.48]], "symbols": "Pb Se Pb Se Pb Se Pb Se Pb Se Pb Se Pb Se Pb Se Pb Se Pb Se Pb Se Pb Se Pb Se Pb Se Pb Se Pb Se Pb Se Pb Se Pb Se Pb Se Pb Se Pb Se Pb Se Pb Se Pb Se Pb Se Pb Se Pb Se Pb Se Pb Se Pb Se Pb Se Pb Se Pb Se Pb Se Pb Se Pb Se Pb Se Pb Se Pb Se Ca Ca Sn Sn Ca Ca Ca Ca Sn Sn Ca Ca Ca Ca Sn Sn Ca Ca Ca Ca Sn Sn Ca Ca Ca Ca Sn Sn Ca Ca Ca Ca Sn Sn Ca Ca Ca Ca Sn Sn Ca Ca Ca Ca Sn Sn Ca Ca Ca Ca Sn Sn Ca Ca Ca Ca Sn Sn Ca Ca Ca Ca Sn Sn Ca Ca Ca Ca Sn Sn Ca Ca", "substrate_atoms": 80, "positions_from_the_learned_potential_A": [[-2.18, 6.52, 6.94], [-4.35, 4.34, 6.92], [-4.35, 4.34, 9.81], [-2.18, 6.51, 9.82], [-2.17, 6.52, 13.02], [-4.35, 4.35, 13.02], [-4.35, 4.35, 16.09], [-2.17, 6.52, 16.09], [-2.17, 6.52, 19.17], [-4.35, 4.35, 19.17], [-4.35, 4.35, 22.24], [-2.17, 6.52, 22.24], [-2.12, 6.37, 25.32], [-4.33, 4.33, 25.31], [-4.02, 4.25, 28.61], [-2.26, 6.5, 28.49], [-2.18, 10.86, 6.94], [-4.35, 8.68, 6.92], [-4.35, 8.69, 9.81], [-2.18, 10.86, 9.82], [-2.17, 10.86, 13.02], [-4.35, 8.69, 13.02], [-4.35, 8.69, 16.09], [-2.17, 10.86, 16.09], [-2.17, 10.86, 19.17], [-4.35, 8.69, 19.17], [-4.35, 8.69, 22.24], [-2.17, 10.86, 22.24], [-2.17, 11.01, 25.2], [-4.34, 8.69, 25.33], [-4.31, 9.05, 28.02], [-2.13, 10.85, 28.16], [-6.52, 6.52, 6.94], [-4.35, 13.03, 6.92], [4.34, 8.69, 9.81], [-6.52, 6.51, 9.82], [-6.52, 6.52, 13.02], [0.0, 0.0, 13.02], [0.0, 0.0, 16.09], [-6.52, 6.52, 16.09], [-6.52, 6.52, 19.17], [0.0, 0.0, 19.17], [0.0, 0.0, 22.24], [-6.52, 6.52, 22.24], [-6.58, 6.41, 25.41], [4.33, 8.68, 25.3], [4.01, 8.62, 29.02], [-6.36, 6.26, 28.6], [2.17, 6.52, 6.94], [-0.0, 4.34, 6.92], [-0.0, 4.34, 9.81], [2.17, 6.51, 9.82], [2.17, 6.52, 13.02], [0.0, 4.35, 13.02], [0.0, 4.35, 16.09], [2.17, 6.52, 16.09], [2.17, 6.52, 19.17], [0.0, 4.35, 19.17], [0.0, 4.35, 22.24], [2.17, 6.52, 22.24], [2.09, 6.51, 25.33], [0.0, 4.3, 25.32], [0.64, 3.99, 29.23], [2.08, 6.45, 28.33], [-2.18, 2.17, 6.94], [-0.0, 8.68, 6.92], [-0.0, 8.69, 9.81], [-2.18, 2.17, 9.82], [-2.17, 2.17, 13.02], [0.0, 8.69, 13.02], [0.0, 8.69, 16.09], [-2.17, 2.17, 16.09], [-2.17, 2.17, 19.17], [0.0, 8.69, 19.17], [0.0, 8.69, 22.24], [-2.17, 2.17, 22.24], [-2.1, 2.17, 25.31], [-0.04, 8.67, 25.39], [-0.17, 8.61, 28.25], [-2.17, 2.0, 28.46], [-0.04, 2.5, 53.56], [-3.48, 4.22, 53.12], [1.56, 9.84, 52.41], [-6.09, 5.52, 52.04], [-4.38, 12.82, 51.27], [-1.13, 11.19, 50.42], [-1.24, 3.1, 49.93], [-6.56, 5.76, 48.87], [3.77, 8.74, 48.13], [-3.84, 4.4, 48.11], [1.03, 10.11, 47.36], [-2.34, 11.78, 46.32], [-0.08, 2.53, 45.92], [-3.44, 4.19, 44.88], [1.43, 9.9, 44.13], [-6.18, 5.56, 44.11], [4.17, 8.54, 43.35], [-1.17, 11.22, 42.32], [-1.25, 3.09, 41.92], [-6.58, 5.77, 40.88], [3.77, 8.74, 40.13], [-3.84, 4.4, 40.11], [1.03, 10.11, 39.36], [-2.34, 11.78, 38.32], [-0.08, 2.53, 37.92], [-3.44, 4.19, 36.88], [1.43, 9.9, 36.13], [-6.18, 5.56, 36.12], [4.16, 8.54, 35.33], [-1.14, 11.2, 34.35], [-1.27, 3.17, 33.82], [-6.66, 5.85, 32.93], [3.76, 8.72, 32.18], [-3.87, 4.42, 32.06], [1.18, 10.13, 31.12], [-2.16, 11.69, 30.82], [2.13, 6.84, 53.56], [-1.31, 8.56, 53.12], [-0.61, 5.5, 52.41], [-3.91, 9.87, 52.04], [-6.56, 8.47, 51.27], [-3.3, 6.85, 50.42], [0.94, 7.45, 49.93], [-4.39, 10.1, 48.87], [1.59, 4.4, 48.13], [-1.67, 8.74, 48.11], [-1.14, 5.77, 47.36], [-4.51, 7.44, 46.32], [2.09, 6.87, 45.92], [-1.26, 8.54, 44.88], [-0.74, 5.56, 44.13], [-4.0, 9.91, 44.11], [1.99, 4.19, 43.35], [-3.34, 6.87, 42.32], [0.92, 7.44, 41.92], [-4.4, 10.11, 40.88], [1.59, 4.4, 40.13], [-1.67, 8.74, 40.11], [-1.14, 5.77, 39.36], [-4.51, 7.44, 38.32], [2.09, 6.87, 37.92], [-1.26, 8.54, 36.88], [-0.74, 5.56, 36.13], [-4.0, 9.91, 36.12], [1.98, 4.2, 35.35], [-3.28, 6.85, 34.31], [0.87, 7.48, 33.83], [-4.5, 10.09, 32.94], [1.47, 4.44, 32.21], [-1.68, 8.82, 32.18], [-1.14, 5.94, 31.09], [-4.39, 7.23, 30.57]], "relaxed_positions_A": [[-2.18, 6.52, 6.94], [-4.35, 4.34, 6.92], [-4.35, 4.34, 9.81], [-2.18, 6.51, 9.82], [-2.17, 6.52, 13.02], [-4.35, 4.35, 13.02], [-4.35, 4.35, 16.09], [-2.17, 6.52, 16.09], [-2.17, 6.52, 19.17], [-4.35, 4.35, 19.17], [-4.35, 4.35, 22.24], [-2.17, 6.52, 22.24], [-2.11, 6.41, 25.31], [-4.33, 4.34, 25.33], [-4.04, 4.24, 28.49], [-2.26, 6.48, 28.49], [-2.18, 10.86, 6.94], [-4.35, 8.68, 6.92], [-4.35, 8.69, 9.81], [-2.18, 10.86, 9.82], [-2.17, 10.86, 13.02], [-4.35, 8.69, 13.02], [-4.35, 8.69, 16.09], [-2.17, 10.86, 16.09], [-2.17, 10.86, 19.17], [-4.35, 8.69, 19.17], [-4.35, 8.69, 22.24], [-2.17, 10.86, 22.24], [-2.16, 10.98, 25.2], [-4.35, 8.69, 25.32], [-4.35, 9.04, 28.03], [-2.16, 10.87, 28.16], [-6.52, 6.52, 6.94], [-4.35, 13.03, 6.92], [4.34, 8.69, 9.81], [-6.52, 6.51, 9.82], [-6.52, 6.52, 13.02], [0.0, 0.0, 13.02], [0.0, 0.0, 16.09], [-6.52, 6.52, 16.09], [-6.52, 6.52, 19.17], [0.0, 0.0, 19.17], [0.0, 0.0, 22.24], [-6.52, 6.52, 22.24], [-6.59, 6.44, 25.4], [4.33, 8.69, 25.32], [4.03, 8.62, 28.95], [-6.38, 6.24, 28.6], [2.17, 6.52, 6.94], [-0.0, 4.34, 6.92], [-0.0, 4.34, 9.81], [2.17, 6.51, 9.82], [2.17, 6.52, 13.02], [0.0, 4.35, 13.02], [0.0, 4.35, 16.09], [2.17, 6.52, 16.09], [2.17, 6.52, 19.17], [0.0, 4.35, 19.17], [0.0, 4.35, 22.24], [2.17, 6.52, 22.24], [2.08, 6.53, 25.34], [0.0, 4.31, 25.33], [0.62, 3.98, 29.24], [2.06, 6.45, 28.34], [-2.18, 2.17, 6.94], [-0.0, 8.68, 6.92], [-0.0, 8.69, 9.81], [-2.18, 2.17, 9.82], [-2.17, 2.17, 13.02], [0.0, 8.69, 13.02], [0.0, 8.69, 16.09], [-2.17, 2.17, 16.09], [-2.17, 2.17, 19.17], [0.0, 8.69, 19.17], [0.0, 8.69, 22.24], [-2.17, 2.17, 22.24], [-2.1, 2.15, 25.32], [-0.05, 8.68, 25.36], [-0.21, 8.63, 28.33], [-2.17, 2.01, 28.47], [-0.02, 2.5, 53.56], [-3.46, 4.22, 53.12], [1.59, 9.84, 52.41], [-6.06, 5.52, 52.04], [-4.36, 12.82, 51.27], [-1.1, 11.19, 50.42], [-1.21, 3.1, 49.93], [-6.54, 5.76, 48.87], [3.79, 8.74, 48.13], [-3.81, 4.4, 48.11], [1.05, 10.11, 47.36], [-2.31, 11.78, 46.32], [-0.05, 2.53, 45.92], [-3.41, 4.19, 44.88], [1.46, 9.9, 44.13], [-6.15, 5.56, 44.11], [4.19, 8.54, 43.35], [-1.14, 11.22, 42.32], [-1.22, 3.09, 41.92], [-6.55, 5.77, 40.88], [3.79, 8.74, 40.13], [-3.81, 4.4, 40.11], [1.05, 10.11, 39.36], [-2.31, 11.78, 38.32], [-0.05, 2.53, 37.92], [-3.41, 4.19, 36.88], [1.46, 9.9, 36.13], [-6.15, 5.56, 36.12], [4.17, 8.54, 35.33], [-1.13, 11.2, 34.37], [-1.26, 3.17, 33.85], [-6.65, 5.85, 32.94], [3.78, 8.72, 32.18], [-3.86, 4.42, 32.11], [1.22, 10.16, 31.15], [-2.12, 11.74, 30.81], [2.16, 6.84, 53.56], [-1.28, 8.56, 53.12], [-0.58, 5.5, 52.41], [-3.89, 9.87, 52.04], [-6.53, 8.47, 51.27], [-3.27, 6.85, 50.42], [0.96, 7.45, 49.93], [-4.36, 10.1, 48.87], [1.62, 4.4, 48.13], [-1.64, 8.74, 48.11], [-1.12, 5.77, 47.36], [-4.48, 7.44, 46.32], [2.12, 6.87, 45.92], [-1.24, 8.54, 44.88], [-0.72, 5.56, 44.13], [-3.98, 9.91, 44.11], [2.02, 4.19, 43.35], [-3.31, 6.87, 42.32], [0.95, 7.44, 41.92], [-4.38, 10.11, 40.88], [1.62, 4.4, 40.13], [-1.64, 8.74, 40.11], [-1.12, 5.77, 39.36], [-4.48, 7.44, 38.32], [2.12, 6.87, 37.92], [-1.24, 8.54, 36.88], [-0.72, 5.56, 36.13], [-3.98, 9.91, 36.12], [1.99, 4.21, 35.36], [-3.25, 6.86, 34.33], [0.89, 7.49, 33.83], [-4.49, 10.09, 32.9], [1.46, 4.45, 32.22], [-1.66, 8.84, 32.1], [-1.14, 5.93, 31.1], [-4.39, 7.19, 30.55]], "largest_force_eV_per_A": 0.044}, "notes_on_the_results": {"warnings": ["Spin–orbit coupling may close or invert PbSe's gap, so its edges may be out by a few tenths of an eV.", "The comparison with measurements had no search of the whole zone, and took every spin–orbit shift from r²SCAN, so it doesn't test how the edges of PbSe are found here."], "why_null": "Values of valence_offset_eV, conduction_offset_eV, interface_dipole_eV and alignment that aren't known to be sound are left out."}, "run_times": ["structure search with the learned potential PET-MAD and D3 (152 atoms): 306 s on 16 vCPUs (AMD EPYC).", "r²SCAN+rVV10 potentials and edges of a bulk crystal in our DFT code, 2 runs (2 to 12 atoms): 4 to 7 s each on 16 vCPUs (AMD EPYC).", "HSE06 band edges of a bulk crystal in our DFT code, 2 runs (2 to 12 atoms): 6 to 13 s each on 16 vCPUs (AMD EPYC).", "r²SCAN+rVV10 relaxation of a slab in our DFT code, 3 runs (72 to 152 atoms): 41 to 557 s each on 16 vCPUs (AMD EPYC).", "r²SCAN+rVV10 single point of a slab in our DFT code, 3 runs (72 to 152 atoms): 24 to 182 s each on 16 vCPUs (AMD EPYC).", "HSE06 band edges of PbSe, at listed points and over the zone, in our DFT code (2 atoms): 9 s on 16 vCPUs (Intel Xeon).", "HSE06 band edges of PbSe over the zone, without and with spin–orbit coupling, each started from r²SCAN, in our DFT code (2 atoms): 41 s on 16 vCPUs (Intel Xeon).", "HSE06 band edges of Ca₂Sn, at listed points and over the zone, in our DFT code (12 atoms): 15 s on 16 vCPUs (AMD EPYC)."]}